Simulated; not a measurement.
{"formula": "La10Si8N3", "space_group": "P-62m", "property": "orbital make-up of the electronic states", "method": {"name": "r²SCAN, with Löwdin's projections of the states", "program": "our DFT code", "known_error": "In our tests on 61 crystals, our DFT code and VASP agreed within 0.05 eV on a centre and 1 point on a share nine times in ten, but another choice of orbitals often changes a share by 10 to 60% of itself, and typically moves a centre by 0.1 eV, or by 0.3 for an early metal's d and 0.7 for a metal's p."}, "notes": ["Our DFT code projects the states on free atoms' orbitals, made orthogonal by Löwdin's method, and our own script averages over energy, so counts and shares are approximate.", "A shell's centre is the mean energy of the middle 80% of its filled states, over all its element's atoms, and its marks are the means around their 10% and 90% points. Its count includes its share of the bonds, so a formally empty shell has one too.", "What a shell has below the lowest energy that is counted, as in the 2s bands of N, O and F, is left out, so its count can be short.", "Energies are from the Fermi level, and states are counted down to −12 eV. A shell may have gaps between its marks, so its centre is a mean and needn't be a level. Weight in a distant band can pull a mark far out, and the centre too.", "Densities of states are of both spins, and are converged to about 5%, except beside narrow peaks and in dips. Those at the Fermi level are averaged over about 0.1 eV, so beside a steep edge they take in its tail.", "The rest of the states lies in shells that aren't named, such as most elements' outer s, or in no orbital, as between the atoms. Most metals' empty p shells aren't projected on, so their neighbours' counts and shares take in part of that weight.", "The d shell of La is wide enough to take in part of the neighbours' states, so its weight in the filled states and at the Fermi level can be too high.", "The f shell of La is empty in the free atom, so its count is mixed in from other states, and its weight in the filled states and at the Fermi level depends much on the projection."], "structure": {"cell": {"a": 11.148, "c": 4.673}, "sites": [["La", "1a", 0, 0, 0], ["La", "3g", 0.492, 0, 0.5], ["La", "6j", 0.196, 0.7768, 0], ["Si", "2d", "1/3", "2/3", 0.5], ["Si", "3g", 0.2127, 0, 0.5], ["Si", "3g", 0.7899, 0, 0.5], ["N", "3f", 0.5402, 0, 0]], "relaxed_in": "r²SCAN", "starting_structure": "a guess, made by putting other elements into another crystal's structure, and relaxing or resizing it with learned potentials"}, "values": {"filled_shells": {"La 5d": {"electrons_per_atom": 1.8, "centre_eV": -2.49, "lower_mark_eV": -5.9, "upper_mark_eV": -0.7}, "La 4f": {"electrons_per_atom": 0.2, "centre_eV": -1.93, "lower_mark_eV": -4.0, "upper_mark_eV": -0.4}, "Si 3p": {"electrons_per_atom": 2.9, "centre_eV": -2.42, "lower_mark_eV": -5.8, "upper_mark_eV": -1.0}, "N 2p": {"electrons_per_atom": 3.8, "centre_eV": -2.97, "lower_mark_eV": -3.8, "upper_mark_eV": -1.9}}, "states_at_the_fermi_level_per_eV_per_atom": 0.28, "mean_states_per_eV_per_atom_in_ranges_from_the_fermi_level": {"−1.5 to 0 eV": 0.42, "−0.3 to 0 eV": 0.26, "0 to 0.3 eV": 0.48, "0 to 1.5 eV": 0.59}, "shares_at_the_fermi_level_percent": {"La 5d": 55, "Si 3p": 25, "La 4f": 10, "N 2p": 3, "the rest": 8}, "states_at_the_fermi_level_per_eV_per_atom_of_its_element": {"La 5d": 0.33, "La 4f": 0.06, "Si 3p": 0.18, "N 2p": 0.05}}, "ground_state": {"method": "r²SCAN", "program": "our DFT code", "energy_above_hull_meV_per_atom": 0, "magnetic_order": "none"}, "notes_on_the_results": {"notes": ["Within 1.5 eV of the Fermi level the density of states, per eV and atom and averaged over about 0.1 eV, is highest (1.16) at the upper end of that range. Within 1.5 eV of the Fermi level it is lowest (0.15) at −0.45 eV."]}, "run_times": {"this_property": ["Our DFT code, r²SCAN single point with density of states (21 atoms, 128 k-points, 686-point k-mesh for the density of states): 93 s on 16 vCPUs (AMD EPYC)."]}}